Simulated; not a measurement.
{"material": "P6₃/mmc Hf₂S(10-10) on Cccm SrGa₂Te₄(010)", "family": "metals on semiconductors and insulators", "design": {"substrate": "SrGa2Te4", "film": "Hf2S", "fit": 1}, "method": "One abrupt interface between two stoichiometric slabs in vacuum, at 0 K, with the film strained to the substrate. Indices are on the axes of each space group's standard setting. Each crystal was relaxed beforehand in r²SCAN+rVV10 in VASP. The learned potential PET-MAD ranked its faces and endings, and with D3 chose the arrangement, and but for magnetic metals and some other magnets set the film's thinning and inner displacements and each slab's far face, which DFT holds as they are. r²SCAN+rVV10 in our DFT code (PAW, 480 eV, dipole correction) relaxed up to 6 Å on each side of the interface, and the same atoms of each slab alone, for up to three pairs of endings. The values are those of the pair with the highest work of separation less the cost of its two cuts, which is the potential's less what the bare slabs gain in DFT. Band edges are those of the unstrained bulk crystals in HSE06, plus any spin–orbit shift from r²SCAN in VASP, lined up by the atoms' potentials in each slab's middle, and followed to the interface along any field there.", "check_against_measurements": {"summary": "The barriers were compared with published measurements on 249 pairs, whatever face was measured and with a pair's two barriers related by its measured gap, and were 0.45 eV off for electrons and 0.53 for holes (root mean square), with the largest misses on wide gaps. Their differences between two substrates under one metal beat predicting none, though for electrons only narrowly without the gaps of over 5 eV, but those between two metals on one substrate didn't: they were 0.44 eV off against 0.38, though 70% of those measured at 0.2 eV or more had the right sign. The works were compared with those of 62 pairs, mostly from liquid drops on ceramics or glass and then raised by 28% (the median by which the solid metals' calculated surface energies exceed their liquids' measured surface tensions), and were 0.76 J/m² too high on average, most of all on nitrides, SiC and diamond, and their differences were worse than predicting none (1.04 against 0.54 J/m²). The dipole is unchecked. Where two metals' barriers were calculated to differ by 0.65 eV or more, the measured difference was typically a third of that, so a ranking of metals is the calculation's, and may not hold in real contacts. The 25 electron barriers that were calculated at 0.6 eV or less, with 1.5 eV or more for holes, were 0.5 eV too low on average. About a fifth of the library was added after this comparison: most of its magnets, ordered alloys and semimetals, every crystal of over 24 atoms, and those with Pr, Nd or a noble gas. Eleven electron barriers with those metals, seven of them Cr's, were then 0.77 eV off, or 0.43 without Cr on BN, which was 2.2 eV too low. Three more were stopped unfinished.", "properties": {"electron barrier": {"bar": "missed, with an error in a change of substrate of 0.63 eV, against a bar of 0.40 and 1.31 for predicting no change", "least_change_taken_as_resolved": "0.65 eV"}, "hole barrier": {"bar": "missed, with an error in a change of substrate of 0.80 eV, against a bar of 0.40 and 1.71 for predicting no change", "least_change_taken_as_resolved": "0.8 eV"}}, "failed": {"a barrier's change between two metals on one substrate": "an error of 0.44 eV, against a bar of 0.40 and 0.38 for predicting no change", "work of separation": "an error in a change of 1.04 J/m², against a bar of 0.45 and 0.54 for predicting no change"}}, "known_limit": "Against measurements of liquid metals on crystals with a gap, this method's works of separation did worse than predicting no change. They are those of ideal, clean faces, and can be many times the measured ones, above all on diamond, SiC and nitrides. Our DFT code often warns that a k-mesh, which is shifted off Γ, lacks the crystal's symmetry. For 107 bulk crystals with that warning, the HSE06 gaps were within 0.1 eV of VASP's. Its effect on the slabs is untested.", "warnings": ["Nothing tests how far the two crystals would react in time, or whether this interface could be grown. Other faces, endings or oxygen contents can give very different values."], "caution": "Some of these results are doubtful; see the notes after them.", "substrate": {"formula": "SrGa2Te4", "space_group": "Cccm", "lattice_lengths_A": [6.724, 11.68, 11.715], "face": "(010)", "cells_in_the_ending": 1, "outer_planes_before_relaxing": "Sr, Te₂ at 0.9 Å, Ga₄Te₄ at 2.9 Å (the cut goes through a plane of Sr₂, and leaves it partly filled, with Sr)", "on_the_relaxed_bare_face": "each element's outermost atom lies at a depth of 0.0 Å for Sr, 0.2 Å for Te and 2.1 Å for Ga", "hse06_gap_eV": 0.85, "r2scan_rvv10_gap_without_spin_orbit_coupling_eV": 0.66, "spin_orbit_coupling_included": true, "bare_ionisation_energy_eV": 4.14, "bare_electron_affinity_eV": 3.29}, "film": {"formula": "Hf2S", "space_group": "P6_3/mmc", "lattice_lengths_A": [3.366, 3.366, 11.71], "face": "(10-10)", "cells_in_the_ending": 1, "outer_planes_before_relaxing": "S, Hf₂ at 1.0 Å, Hf₂ at 1.9 Å, S₂ at 2.9 Å (the cut goes through a plane of S₂, and leaves it partly filled, with S)", "on_the_relaxed_bare_face": "each element's outermost atom lies at a depth of 0.0 Å for S and 1.1 Å for Hf", "note": "The lattice lengths are the unstrained crystal's, and the bare levels the strained film's.", "bare_work_function_eV": 4.26}, "fit": "2 cells of Hf₂S(10-10) on 1 of SrGa₂Te₄(010), with [1-210] along [100], in 78.8 Å² and 104 atoms; the film is strained by +0.0% and −0.1% in the plane and +0.0% along its normal", "values": {"electron_barrier_eV": -0.04, "hole_barrier_eV": 0.88, "work_of_separation_J_per_m2": 1.05, "shortest_distance_across_A": 2.84, "interface_dipole_eV": 1.0}, "standard_errors": {"electron_barrier_eV": 0.2, "hole_barrier_eV": 0.2, "interface_dipole_eV": 0.2}, "definitions": {"electron_barrier_eV": "The substrate's conduction edge less the Fermi level.", "hole_barrier_eV": "The Fermi level less the substrate's valence edge.", "work_of_separation_J_per_m2": "The energy to part the interface into two relaxed slabs, with the film still strained.", "shortest_distance_across_A": "The shortest distance between an atom of the substrate and one of the film.", "interface_dipole_eV": "How far joining raises the film's levels against the substrate's, from where a common vacuum level puts them.", "standard_errors": "Rough allowances for tied endings, a field in a slab, charge in r²SCAN's bands or a semimetal's gap on the k-mesh. They aren't statistical, and leave out the method's own error."}, "search": ["the learned potential PET-MAD, with D3's dispersion, relaxed 32 placings, and has a work of separation of 1.06 J/m² for this one", "SrGa₂Te₄ ends, before relaxing and in one cell of its face, in Sr, Te₂ at 0.9 Å, Ga₄Te₄ at 2.9 Å (the cut goes through a plane of Sr₂, and leaves it partly filled, with Sr)", "Hf₂S ends, before relaxing and in one cell of its face, in S, Hf₂ at 1.0 Å, Hf₂ at 1.9 Å, S₂ at 2.9 Å (the cut goes through a plane of S₂, and leaves it partly filled, with S)"], "other_endings": [], "bonding": "shortest distance across 2.84 Å (Hf–Te, the film's atom first); contacts within 1.17 times their covalent radii and 0.7 Å of both atoms' shortest: Hf–Te 7.6 per nm² at 2.84–3.14 Å, Hf–Ga 1.3 per nm² at 3.35 Å, Hf–Sr 3.8 per nm² at 3.50–4.20 Å", "structure": {"cell_A": [[6.724, 0.0, 0.0], [0.0, 11.715, 0.0], [0.0, 0.0, 48.0]], "symbols": "Sr Te Te Ga Ga Te Te Te Te Ga Ga Te Te Sr Sr Te Te Ga Ga Te Te Te Te Ga Ga Te Te Sr Sr Te Te Ga Ga Te Te Te Te Ga Ga Te Te Sr Sr Te Te Ga Ga Te Te Te Te Ga Ga Te Te Sr S Hf Hf Hf Hf S S Hf Hf Hf Hf S S Hf Hf Hf Hf S S Hf Hf Hf Hf S S Hf Hf Hf Hf S S Hf Hf Hf Hf S S Hf Hf Hf Hf S S Hf Hf Hf Hf S", "substrate_atoms": 56, "positions_from_the_learned_potential_A": [[0.0, 8.78, 6.69], [5.24, 11.71, 6.82], [1.48, 5.85, 6.83], [3.49, 0.09, 8.8], [3.24, 5.76, 8.79], [1.81, 9.76, 9.02], [1.79, 2.08, 8.82], [4.92, 7.8, 9.02], [4.94, 3.77, 8.81], [0.09, 0.12, 8.99], [6.63, 5.73, 8.99], [5.05, 0.01, 10.93], [1.67, 5.84, 10.93], [3.36, 8.79, 11.81], [3.36, 2.93, 11.81], [1.76, 0.0, 12.7], [4.97, 5.86, 12.7], [6.72, 0.0, 14.64], [0.01, 5.86, 14.64], [5.04, 9.67, 14.73], [5.04, 2.04, 14.73], [1.68, 7.9, 14.73], [1.68, 3.82, 14.73], [3.37, 0.0, 14.82], [3.35, 5.86, 14.82], [1.61, 0.0, 16.76], [5.12, 5.86, 16.76], [0.0, 8.79, 17.65], [0.0, 2.93, 17.65], [5.12, 0.0, 18.54], [1.61, 5.86, 18.54], [3.35, 0.0, 20.48], [3.37, 5.86, 20.48], [1.68, 9.67, 20.57], [1.68, 2.04, 20.57], [5.04, 7.9, 20.57], [5.04, 3.82, 20.57], [0.01, 0.0, 20.66], [6.72, 5.86, 20.66], [4.97, 0.0, 22.6], [1.76, 5.86, 22.6], [3.36, 8.79, 23.49], [3.36, 2.93, 23.49], [1.72, 11.69, 24.8], [5.07, 5.86, 24.43], [0.25, 11.44, 27.21], [0.26, 5.89, 26.18], [5.25, 9.52, 26.23], [5.41, 2.12, 26.0], [1.8, 7.96, 26.4], [1.95, 3.89, 26.41], [4.04, 11.69, 25.83], [3.51, 6.01, 26.54], [3.52, 1.67, 29.28], [5.31, 5.77, 28.67], [0.12, 2.74, 28.78], [5.28, 3.36, 41.31], [3.6, 1.67, 40.26], [3.59, 5.05, 40.26], [1.92, 11.07, 39.28], [1.91, 7.35, 39.28], [3.59, 3.36, 38.33], [3.6, 9.21, 38.5], [5.27, 1.6, 37.38], [5.28, 5.11, 37.37], [3.59, 10.95, 36.44], [3.6, 7.48, 36.45], [5.28, 3.36, 35.46], [5.28, 9.21, 35.46], [3.59, 1.62, 34.48], [3.59, 5.1, 34.5], [1.91, 10.97, 33.52], [1.91, 7.47, 33.53], [3.59, 3.39, 32.49], [3.6, 9.18, 32.57], [5.29, 1.56, 31.68], [5.28, 5.13, 31.6], [3.6, 10.88, 30.66], [3.59, 7.52, 30.58], [1.93, 9.25, 29.61], [1.92, 3.36, 41.31], [0.24, 1.67, 40.26], [0.23, 5.05, 40.26], [5.28, 11.07, 39.28], [5.27, 7.35, 39.28], [0.23, 3.36, 38.33], [0.23, 9.21, 38.5], [1.91, 1.6, 37.38], [1.91, 5.11, 37.37], [0.23, 10.95, 36.44], [0.23, 7.48, 36.45], [1.91, 3.36, 35.46], [1.91, 9.21, 35.46], [0.23, 1.62, 34.51], [0.24, 5.1, 34.5], [5.28, 10.96, 33.52], [5.28, 7.44, 33.49], [0.22, 3.37, 32.49], [0.23, 9.21, 32.53], [1.86, 1.58, 31.69], [1.9, 5.2, 31.7], [0.24, 10.96, 30.54], [0.25, 7.52, 30.54], [5.28, 9.27, 29.64]], "relaxed_positions_A": [[0.0, 8.78, 6.69], [5.24, 11.71, 6.82], [1.48, 5.85, 6.83], [3.49, 0.09, 8.8], [3.24, 5.76, 8.79], [1.81, 9.76, 9.02], [1.79, 2.08, 8.82], [4.92, 7.8, 9.02], [4.94, 3.77, 8.81], [0.09, 0.12, 8.99], [6.63, 5.73, 8.99], [5.05, 0.01, 10.93], [1.67, 5.84, 10.93], [3.36, 8.79, 11.81], [3.36, 2.93, 11.81], [1.76, 0.0, 12.7], [4.97, 5.86, 12.7], [6.72, 0.0, 14.64], [0.01, 5.86, 14.64], [5.04, 9.67, 14.73], [5.04, 2.04, 14.73], [1.68, 7.9, 14.73], [1.68, 3.82, 14.73], [3.37, 0.0, 14.82], [3.35, 5.86, 14.82], [1.61, 0.0, 16.76], [5.12, 5.86, 16.76], [0.0, 8.79, 17.65], [0.0, 2.93, 17.65], [5.12, 0.0, 18.54], [1.61, 5.86, 18.54], [3.35, 0.0, 20.48], [3.37, 5.86, 20.48], [1.68, 9.67, 20.57], [1.68, 2.04, 20.57], [5.04, 7.9, 20.57], [5.04, 3.82, 20.57], [0.01, 0.0, 20.66], [6.72, 5.86, 20.66], [4.97, 0.0, 22.6], [1.76, 5.86, 22.6], [3.36, 8.79, 23.49], [3.36, 2.93, 23.49], [1.69, 11.71, 24.76], [5.02, 5.88, 24.52], [0.24, 11.45, 27.22], [0.26, 5.91, 26.23], [5.21, 9.55, 26.23], [5.4, 2.11, 26.02], [1.76, 8.01, 26.36], [1.95, 3.92, 26.44], [3.99, 11.71, 25.82], [3.48, 6.07, 26.68], [3.49, 1.68, 29.38], [5.34, 5.77, 28.72], [0.11, 2.73, 28.81], [5.29, 3.35, 41.36], [3.61, 1.66, 40.31], [3.6, 5.04, 40.31], [1.93, 11.06, 39.33], [1.93, 7.34, 39.33], [3.61, 3.35, 38.38], [3.61, 9.2, 38.55], [5.29, 1.59, 37.43], [5.29, 5.1, 37.43], [3.61, 10.94, 36.5], [3.61, 7.47, 36.5], [5.29, 3.35, 35.51], [5.29, 9.2, 35.51], [3.61, 1.61, 34.54], [3.61, 5.09, 34.54], [1.91, 10.94, 33.6], [1.91, 7.47, 33.61], [3.6, 3.37, 32.54], [3.62, 9.19, 32.63], [5.33, 1.55, 31.74], [5.31, 5.08, 31.57], [3.64, 10.87, 30.69], [3.6, 7.5, 30.67], [1.98, 9.23, 29.64], [1.93, 3.35, 41.36], [0.25, 1.66, 40.31], [0.24, 5.04, 40.31], [5.29, 11.06, 39.33], [5.29, 7.34, 39.33], [0.25, 3.35, 38.38], [0.25, 9.2, 38.55], [1.93, 1.59, 37.43], [1.93, 5.1, 37.43], [0.25, 10.94, 36.5], [0.25, 7.47, 36.5], [1.93, 3.35, 35.51], [1.93, 9.2, 35.51], [0.25, 1.63, 34.59], [0.25, 5.07, 34.57], [5.32, 10.95, 33.6], [5.31, 7.43, 33.55], [0.23, 3.37, 32.59], [0.25, 9.21, 32.56], [1.85, 1.57, 31.77], [1.91, 5.18, 31.71], [0.26, 10.95, 30.53], [0.29, 7.5, 30.58], [5.3, 9.26, 29.67]], "largest_force_eV_per_A": 0.061}, "notes_on_the_results": {"warnings": ["SrGa₂Te₄'s bare levels, and so the dipole, are those of its partly filled plane, and may be far from a real surface's. So may the line-up, where the crystals hardly bond.", "The Fermi level has reached r²SCAN's own conduction band, whose carriers hold it back, so the barriers are less sure. The edges are read just behind the relaxed atoms.", "A negative barrier's size isn't reliable, since the edges were corrected after the charge had settled, and the k-mesh misses the band's extremum. It means that there is little or no barrier, and that the other is about the gap.", "The joined cell has rearranged, moving an atom of Te in SrGa₂Te₄ by 2.7 Å, and another search could end elsewhere.", "The crystals have begun to react or mix, and the values include that. These atoms have lost at least half of their shortest bonds to their own crystal, and are bonded to the other: 1 Te of SrGa₂Te₄ (from Ga to Hf)."]}, "run_times": ["structure search with the learned potential PET-MAD and D3 (104 atoms): 166 s on 16 vCPUs (AMD EPYC).", "r²SCAN+rVV10 potentials and edges of a bulk crystal in our DFT code (14 atoms): 12 s on 16 vCPUs (Intel Xeon).", "HSE06 band edges of a bulk crystal in our DFT code (14 atoms): 17 s on 16 vCPUs (AMD EPYC).", "r²SCAN+rVV10 relaxation of a slab in our DFT code, 3 runs (48 to 104 atoms): 94 to 1,194 s each on 16 vCPUs (AMD EPYC).", "r²SCAN+rVV10 single point of a slab in our DFT code (104 atoms): 396 s on 60 vCPUs (Intel Xeon).", "r²SCAN+rVV10 single point of a slab in our DFT code, 2 runs (48 to 56 atoms): 108 to 145 s each on 16 vCPUs (Intel Xeon)."]}